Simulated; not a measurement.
{"subject": "Diffusion of Al along the coincidence interface of Ru(0001) with Si-terminated 3C-SiC(111)", "series": ["Solutes and the host's own atoms diffusing along the coincidence interface of Ru(0001) with Si-terminated 3C-SiC(111), in which the moving element changes", "Diffusion of Al along interfaces of Ru (hcp), in which the liner or cap changes"], "method": "Plane-wave PAW r²SCAN, at a cutoff of 450 eV, with no spin–orbit coupling, zero-point energy, tunnelling or entropy. The periodic cell has 156 sites and one defect, 9.4 Å from its images. Its size is fixed, as are the atoms at its second interface, 14.8 Å away through the Ru and 10.3 Å on the other side. The perfect crystal's cell has 96 sites, and meshes that are about as dense. A learned potential proposed the defect's forms and the hops between them, some of several atoms at once, from 4.5 Å into the Ru, where heights are negative, to 1.0 Å beyond the interface. The guest wasn't tried on the sites of the SiC or inside that, where it may lie lower. An optimiser of ours then relaxed on r²SCAN's forces the forms that might be lowest, and the forms and saddles of the lowest routes, aiming at 0.03 eV/Å, on 6 k-points and with a Gaussian smearing of 0.25 eV. Those runs had no spin. It passed by those of the host's hops that the potential, corrected by the case's DFT results, put about 0.3 eV or more under their route's top. Hops in which atoms pass from site to site in a ring round the cell were left out. Each relaxed hop was traced from end to end, in steps that move no atom by more than about 1 Å, so a short one may have no points but its ends and its top. No frequencies were calculated. Each energy is a single point on 31 k-points, with a search for lower electronic states, extrapolated from a smearing of 0.15 eV. There the program solves a few k-points and interpolates to the rest, and the search's trials take a coarser mesh. The other methods are such single points on r²SCAN's deciding structures, on 31 k-points, scaled to their own volume of Ru: PBEsol (390 eV, lengths × 0.9954) and RPBE (390 eV, lengths × 1.0116). Lengths, charges and moments are r²SCAN's. A route is a chain of hops that carries Al on without end, at least partly along the named direction, and its migration barrier is its highest point over that defect's lowest form. A guest and its vacancy or extra atom travel together, within about half the cell's width, so routes on which they part are left out. Each activation energy counts from the lowest state in its own cell, so where the interface binds the mover it can have a higher one than the crystal and still carry more. An activation energy adds the cost of forming that defect from the lowest state of Al in the same cell, with the host's atoms taken from or given to the perfect crystal.", "known_errors": "In random cases without a gap, a second search, twice as hard and on another potential, changed the easiest direction's value by 0.03 eV on average (2% of the mean value), and by over 0.1 eV in 4 of 32, and the other direction's by 0.02 eV on average (1% of the mean value), and by over 0.1 eV in 3 of 32. In tests, mostly of metals' grain boundaries, a new search in a cell of about twice the area changed the easiest direction's value by 0.15 eV on average (8% of the mean value), and by over 0.1 eV in 7 of 12, and the other direction's by 0.13 eV on average (6% of the mean value), and by over 0.1 eV in 3 of 11. One ordered boundary or interface at 0 K isn't a real one, which is more disordered and has many routes.", "lab_check": "This sort missed its lab check, of activation energies along wires' interfaces. Differences between liners or caps were off by 0.39 eV, or 128% of their measured size. Real liners and caps are often amorphous, and ours are crystals.", "clean_interface": {"method": "r²SCAN", "surface_cells_of_wire_and_partner": [4, 3], "angle_between_their_shortest_lattice_vectors_deg": 30.0, "wire_strain_percent": 0, "partner_principal_strains_percent": [1.4, 1.4], "wire_thickness_A": 14.8, "partner_thickness_A": 10.3, "wire_atoms_in_a_full_layer": 12, "wire_atoms_added_at_the_interface": 0, "wires_outer_layers": [{"atoms": 12, "spacing_from_the_partners_first_layer_A": 2.27}], "pairs_across_the_interface": {"Ru-C": {"shortest_A": 2.71}, "Ru-Si": {"shortest_A": 2.44, "within_3.08_A": {"pairs_per_nm2": 23.7, "mean_A": 2.65}}}, "work_of_separation_J_m2": 4.11, "work_of_parting_one_layer_within_the_wire_J_m2": 5.15, "found_by": "learned potentials' searches over translations and the number of the wire's atoms, with the lowest forms relaxed in r²SCAN. The orientation and termination were chosen, and the interface was kept sharp."}, "doubts": ["Some of these results are doubtful; see the notes after them."], "in_the_perfect_crystal": [{"defect": "Al on a site", "searched": {"PET-MAD": {"starts": 5, "forms": 1}, "r²SCAN": {"forms": 1}}, "forms": [{"form": "A", "Al": {"neighbours_A": {"Ru": [2.66, 2.66, 2.67, 2.67, 2.67, 2.67, 2.72, 2.72, 2.72, 2.72, 2.72, 2.72]}, "next_atom_beyond_those_A": 3.78, "Voronoi_volume_A3": 13.8, "from_the_nearest_Ru_site_A": 0.0, "Bader_charge_e": 2.05}, "over_the_lowest_form_eV": {"r²SCAN": 0.0}}], "lowest_form_over_the_lowest_state_of_Al_here_eV": {"r²SCAN": 0.0, "PBEsol": 0.0, "RPBE": 0.0}}, {"defect": "Al in place of Ru, with one Ru vacancy", "searched": {"PET-MAD": {"starts": 40, "forms": 11, "paths": 29}, "r²SCAN": {"forms": 8, "paths": 3, "further_tops_looked_at": 2}}, "forms": [{"form": "A", "Al": {"neighbours_A": {"Ru": [2.63, 2.63, 2.67, 2.67, 2.69, 2.71, 2.71, 2.71, 2.71, 2.75, 2.76]}, "next_atom_beyond_those_A": 3.73, "Voronoi_volume_A3": 15.0, "from_the_nearest_Ru_site_A": 0.06, "Bader_charge_e": 1.97}, "emptiest_Ru_site_before_it_was_emptied": {"neighbours_A": {"Ru": [2.64, 2.64, 2.64, 2.64, 2.64, 2.64, 2.7, 2.7, 2.7, 2.7, 2.7, 2.7]}, "next_atom_beyond_those_A": 3.78, "Voronoi_volume_A3": 13.5}, "nearest_atom_to_that_site_now_A": 2.58, "Al_to_that_A": 2.58, "over_the_lowest_form_eV": {"r²SCAN": 0.0}}, {"form": "B", "Al": {"neighbours_A": {"Ru": [2.65, 2.65, 2.65, 2.65, 2.68, 2.68, 2.68, 2.73, 2.73, 2.75, 2.79]}, "next_atom_beyond_those_A": 3.73, "Voronoi_volume_A3": 15.0, "from_the_nearest_Ru_site_A": 0.04, "Bader_charge_e": 1.96}, "emptiest_Ru_site_before_it_was_emptied": {"neighbours_A": {"Ru": [2.64, 2.64, 2.64, 2.64, 2.64, 2.64, 2.7, 2.7, 2.7, 2.7, 2.7, 2.7]}, "next_atom_beyond_those_A": 3.78, "Voronoi_volume_A3": 13.5}, "nearest_atom_to_that_site_now_A": 2.61, "Al_to_that_A": 2.66, "over_the_lowest_form_eV": {"r²SCAN": 0.08}}], "lowest_form_over_the_lowest_state_of_Al_here_eV": {"r²SCAN": 2.63, "PBEsol": 2.81, "RPBE": 2.46}, "main_hops": [{"hop": 1, "between_forms": ["B", "B"], "atoms_that_move_A": [["Al", 2.62]], "Al_at_the_top": {"neighbours_A": {"Ru": [2.37, 2.44, 2.44, 2.53, 2.86, 2.86, 2.86, 2.86]}, "next_atom_beyond_those_A": 3.48, "Voronoi_volume_A3": 16.9, "Bader_charge_e": 2.01}, "top_over_its_two_ends_eV": {"r²SCAN": [0.86, 0.86]}, "top_over_the_lowest_form_eV": {"r²SCAN": 0.94}}, {"hop": 2, "between_forms": ["B", "B"], "atoms_that_move_A": [["Ru", 2.73]], "Ru_at_the_top": {"neighbours_A": {"Al": [2.4], "Ru": [2.45, 2.45, 2.56, 2.8, 2.8, 2.8, 2.81]}, "next_atom_beyond_those_A": 3.44, "Voronoi_volume_A3": 16.8, "Bader_charge_e": -0.35}, "top_over_its_two_ends_eV": {"r²SCAN": [2.04, 2.04]}, "top_over_the_lowest_form_eV": {"r²SCAN": 2.12}}, {"hop": 3, "between_forms": ["A", "B"], "atoms_that_move_A": [["Ru", 2.63]], "Ru_at_the_top": {"neighbours_A": {"Ru": [2.42, 2.47, 2.47], "Al": [2.46]}, "next_atom_beyond_those_A": 2.91, "Voronoi_volume_A3": 17.3, "Bader_charge_e": -0.31}, "top_over_its_two_ends_eV": {"r²SCAN": [2.12, 2.04]}, "top_over_the_lowest_form_eV": {"r²SCAN": 2.12}}], "lowest_route_in_any_direction": {"hops_in_a_repeat": 5, "repeat_A": 2.7, "highest_hop": 3, "migration_barrier_eV": {"r²SCAN": 2.12, "PBEsol": 2.23, "RPBE": 1.97}}}, {"defect": "Al as an interstitial, or on a site beside an interstitial Ru atom", "not_calculated": "The learned potential put this defect's forms, and any routes that it found, over 1 eV above another's."}], "at_the_interface": [{"defect": "Al on a site", "searched": {"PET-OMAD": {"starts": 20, "forms": 4}, "r²SCAN": {"forms": 2}}, "forms": [{"form": "A", "Al": {"height_A": -1.06, "neighbours_A": {"Ru": [2.61, 2.61, 2.61, 2.73, 2.73, 2.73, 2.77, 2.77, 2.77], "C": [2.79], "Si": [2.9, 2.9, 2.9]}, "next_atom_beyond_those_A": 3.79, "Voronoi_volume_A3": 14.5, "from_the_nearest_Ru_site_A": 0.03, "Bader_charge_e": 1.99}, "over_the_lowest_form_eV": {"r²SCAN": 0.0}}], "lowest_form_over_the_lowest_state_of_Al_here_eV": {"r²SCAN": 0.0, "PBEsol": 0.0, "RPBE": 0.0}}, {"defect": "Al in place of Ru, with one Ru vacancy", "searched": {"PET-OMAD": {"starts": 88, "forms": 58, "paths": 181}, "r²SCAN": {"forms": 7, "paths": 3, "further_tops_looked_at": 1}}, "forms": [{"form": "A", "Al": {"height_A": -1.07, "neighbours_A": {"Ru": [2.6, 2.6, 2.6, 2.71, 2.73, 2.73, 2.74, 2.75, 2.76], "C": [2.8], "Si": [2.88, 2.91, 2.91]}, "next_atom_beyond_those_A": 3.76, "Voronoi_volume_A3": 14.4, "from_the_nearest_Ru_site_A": 0.05, "Bader_charge_e": 2.0}, "emptiest_Ru_site_before_it_was_emptied": {"height_A": -1.17, "neighbours_A": {"Si": [2.44], "Ru": [2.56, 2.59, 2.61, 2.67, 2.69, 2.69, 2.72, 2.72, 2.75]}, "next_atom_beyond_those_A": 3.34, "Voronoi_volume_A3": 14.2}, "nearest_atom_to_that_site_now_A": 2.44, "Al_to_that_A": 4.68, "over_the_lowest_form_eV": {"r²SCAN": 0.0}}, {"form": "B", "Al": {"height_A": -1.21, "neighbours_A": {"Ru": [2.57, 2.58, 2.59, 2.67, 2.69, 2.74, 2.76, 2.79], "Si": [2.58]}, "next_atom_beyond_those_A": 3.32, "Voronoi_volume_A3": 15.9, "from_the_nearest_Ru_site_A": 0.07, "Bader_charge_e": 1.85}, "emptiest_Ru_site_before_it_was_emptied": {"height_A": -1.17, "neighbours_A": {"Si": [2.44], "Ru": [2.56, 2.59, 2.61, 2.67, 2.69, 2.69, 2.72, 2.72, 2.75]}, "next_atom_beyond_those_A": 3.34, "Voronoi_volume_A3": 14.2}, "nearest_atom_to_that_site_now_A": 2.41, "Al_to_that_A": 2.74, "over_the_lowest_form_eV": {"r²SCAN": 0.26}}, {"form": "C", "Al": {"height_A": -1.07, "neighbours_A": {"Ru": [2.62, 2.63, 2.68, 2.7, 2.7, 2.73, 2.76, 2.83], "Si": [2.78, 2.93, 2.96], "C": [2.84]}, "next_atom_beyond_those_A": 3.77, "Voronoi_volume_A3": 15.6, "from_the_nearest_Ru_site_A": 0.09, "Bader_charge_e": 1.81}, "emptiest_Ru_site_before_it_was_emptied": {"height_A": -1.17, "neighbours_A": {"Si": [2.44], "Ru": [2.56, 2.59, 2.61, 2.67, 2.69, 2.69, 2.72, 2.72, 2.75]}, "next_atom_beyond_those_A": 3.34, "Voronoi_volume_A3": 14.2}, "nearest_atom_to_that_site_now_A": 2.51, "Al_to_that_A": 2.59, "over_the_lowest_form_eV": {"r²SCAN": 0.39}}, {"form": "D", "Al": {"height_A": -1.19, "neighbours_A": {"Si": [2.56], "Ru": [2.61, 2.61, 2.63, 2.7, 2.7, 2.74, 2.77, 2.79]}, "next_atom_beyond_those_A": 3.34, "Voronoi_volume_A3": 16.1, "from_the_nearest_Ru_site_A": 0.03, "Bader_charge_e": 1.77}, "emptiest_Ru_site_before_it_was_emptied": {"height_A": -1.03, "neighbours_A": {"Ru": [2.67, 2.67, 2.67, 2.69, 2.69, 2.69, 2.75, 2.75, 2.75], "C": [2.71], "Si": [2.86, 2.86, 2.86]}, "next_atom_beyond_those_A": 3.83, "Voronoi_volume_A3": 14.3}, "nearest_atom_to_that_site_now_A": 2.63, "Al_to_that_A": 2.7, "over_the_lowest_form_eV": {"r²SCAN": 0.52}}], "lowest_form_over_the_lowest_state_of_Al_here_eV": {"r²SCAN": 1.89, "PBEsol": 2.04, "RPBE": 1.8}, "main_hops": [{"hop": 1, "between_forms": ["D", "C"], "atoms_that_move_A": [["Al", 2.62]], "Al_at_the_top": {"height_A": -1.2, "neighbours_A": {"Ru": [2.4, 2.42, 2.52, 2.78, 2.84], "Si": [2.48]}, "next_atom_beyond_those_A": 3.31, "Voronoi_volume_A3": 18.2, "Bader_charge_e": 1.85}, "top_over_its_two_ends_eV": {"r²SCAN": [0.71, 0.84]}, "top_over_the_lowest_form_eV": {"r²SCAN": 1.24}}, {"hop": 2, "between_forms": ["D", "B"], "atoms_that_move_A": [["Ru", 2.81]], "Ru_at_the_top": {"height_A": -0.98, "neighbours_A": {"Al": [2.4], "Si": [2.5, 2.86], "Ru": [2.57, 2.58, 2.84, 2.85], "C": [3.02]}, "next_atom_beyond_those_A": 3.1, "Voronoi_volume_A3": 17.7, "Bader_charge_e": -0.56}, "top_over_its_two_ends_eV": {"r²SCAN": [1.39, 1.65]}, "top_over_the_lowest_form_eV": {"r²SCAN": 1.91}}], "lowest_route_along_[2-1-10]": {"hops_in_a_repeat": 8, "repeat_A": {"[2-1-10]": 5.41, "[01-10]": 0.0}, "highest_hop": 2, "migration_barrier_eV": {"r²SCAN": 1.91, "PBEsol": 1.83, "RPBE": 1.74}}, "lowest_route_along_[01-10]": {"hops_in_a_repeat": 8, "repeat_A": {"[2-1-10]": 2.7, "[01-10]": 4.69}, "highest_hop": 2, "migration_barrier_eV": {"r²SCAN": 1.91, "PBEsol": 1.83, "RPBE": 1.74}}}, {"defect": "Al as an interstitial, or on a site beside an interstitial Ru atom", "searched": {"PET-OMAD": {"starts": 124, "forms": 43, "paths": 1198}, "r²SCAN": {"forms": 6, "paths": 3, "further_tops_looked_at": 21}}, "forms": [{"form": "A", "Al": {"height_A": -1.3, "neighbours_A": {"Ru": [2.53, 2.54, 2.57, 2.6, 2.63, 2.69, 2.71, 2.71, 2.73, 2.98], "Si": [2.78, 2.8, 3.22], "C": [3.08]}, "next_atom_beyond_those_A": 3.6, "Voronoi_volume_A3": 13.6, "from_the_nearest_Ru_site_A": 0.27, "Bader_charge_e": 2.1}, "Ru_atom_farthest_off_a_site": {"height_A": 0.61, "neighbours_A": {"C": [2.22, 2.22, 2.26], "Si": [2.24, 2.27, 2.27], "Ru": [2.34], "Al": [2.53]}, "next_atom_beyond_those_A": 2.89, "Voronoi_volume_A3": 10.8, "from_the_nearest_Ru_site_A": 2.1}, "Al_to_that_A": 2.53, "host_atoms_well_off_their_sites": 1, "over_the_lowest_form_eV": {"r²SCAN": 0.0}}, {"form": "B", "Al": {"height_A": 0.29, "neighbours_A": {"C": [1.81], "Ru": [2.22, 2.31, 2.43], "Si": [2.3, 2.33, 2.36]}, "next_atom_beyond_those_A": 3.16, "Voronoi_volume_A3": 11.4, "from_the_nearest_Ru_site_A": 1.95, "Bader_charge_e": 2.24}, "host_atoms_well_off_their_sites": 1, "over_the_lowest_form_eV": {"r²SCAN": 0.68}}, {"form": "C", "Al": {"height_A": 0.33, "neighbours_A": {"C": [1.8], "Ru": [2.22, 2.31, 2.48], "Si": [2.3, 2.31, 2.38]}, "next_atom_beyond_those_A": 3.09, "Voronoi_volume_A3": 11.4, "from_the_nearest_Ru_site_A": 1.98, "Bader_charge_e": 2.23}, "host_atoms_well_off_their_sites": 1, "over_the_lowest_form_eV": {"r²SCAN": 0.75}}], "lowest_form_over_the_lowest_state_of_Al_here_eV": {"r²SCAN": 3.2, "PBEsol": 3.17, "RPBE": 2.91}, "main_hops": [{"hop": 1, "between_forms": ["B", "C"], "atoms_that_move_A": [["Al", 3.02], ["Si", 0.94], ["Si", 0.92]], "Al_at_the_top": {"height_A": 1.01, "neighbours_A": {"C": [1.95, 1.98, 2.09], "Si": [2.2, 2.32, 2.35]}, "next_atom_beyond_those_A": 2.54, "Voronoi_volume_A3": 10.3, "Bader_charge_e": 2.35}, "top_over_its_two_ends_eV": {"r²SCAN": [0.2, 0.14]}, "top_over_the_lowest_form_eV": {"r²SCAN": 0.88}}, {"hop": 2, "between_forms": ["C", "C"], "atoms_that_move_A": [["Si", 0.87], ["Si", 0.87]], "Si_at_the_top": {"height_A": 1.24, "neighbours_A": {"C": [1.83, 1.89, 2.05], "Al": [2.3]}, "next_atom_beyond_those_A": 2.64, "Voronoi_volume_A3": 11.7, "Bader_charge_e": 2.02}, "top_over_its_two_ends_eV": {"r²SCAN": [0.19, 0.19]}, "top_over_the_lowest_form_eV": {"r²SCAN": 0.93}}], "lowest_route_along_[2-1-10]": {"hops_in_a_repeat": 4, "repeat_A": {"[2-1-10]": 2.7, "[01-10]": 4.68}, "highest_hop": 2, "migration_barrier_eV": {"r²SCAN": 0.93, "PBEsol": 1.06, "RPBE": 0.97}}, "lowest_route_along_[01-10]": {"hops_in_a_repeat": 4, "repeat_A": {"[2-1-10]": 2.7, "[01-10]": 4.68}, "highest_hop": 2, "migration_barrier_eV": {"r²SCAN": 0.93, "PBEsol": 1.06, "RPBE": 0.97}}}], "result": {"in the perfect crystal": {"carried_in_r²SCAN_by": "Al in place of Ru, with one Ru vacancy", "activation_energy_eV": {"r²SCAN": 4.75, "PBEsol": 5.04, "RPBE": 4.43}}, "along [2-1-10]": {"carried_in_r²SCAN_by": "Al in place of Ru, with one Ru vacancy", "activation_energy_eV": {"r²SCAN": 3.8, "PBEsol": 3.88, "RPBE": 3.54}}, "along [01-10]": {"carried_in_r²SCAN_by": "Al in place of Ru, with one Ru vacancy", "activation_energy_eV": {"r²SCAN": 3.8, "PBEsol": 3.88, "RPBE": 3.54}}, "easiest_top_over_the_lowest_state_in_the_perfect_crystal_eV": {"r²SCAN": 3.19, "PBEsol": 3.29, "RPBE": 2.97}, "easiest_direction_less_the_perfect_crystal_eV": {"r²SCAN": -0.96, "PBEsol": -1.16, "RPBE": -0.89}, "with_the_segregation_energy_counted": {"about": "That difference plus the segregation energy is the change in the activation energy of the flux of Al, while it's dilute and in equilibrium with the perfect crystal. A strongly bound one soon fills its sites, and then gains less.", "easiest_direction_less_the_perfect_crystal_eV": {"r²SCAN": -1.56, "PBEsol": -1.75, "RPBE": -1.46}, "agreement": "The methods agree on the sign. In r²SCAN, PBEsol and RPBE that flux has a lower activation energy along the interface. They span 0.29 eV, or 17% of the largest."}, "log10_rates": {"about": "The common logarithm of (kT/h) exp(−E/kT), per second, with that activation energy as E. The prefactor is assumed, and entropies and correlation are left out, so it may be off by a few powers of ten.", "at_100_C": {"easiest direction": {"r²SCAN": -38.4, "PBEsol": -39.5, "RPBE": -34.9, "spread": 4.6}, "perfect crystal": {"r²SCAN": -51.3, "PBEsol": -55.2, "RPBE": -46.9, "spread": 8.3}}, "at_400_C": {"easiest direction": {"r²SCAN": -15.3, "PBEsol": -15.9, "RPBE": -13.4, "spread": 2.5}, "perfect crystal": {"r²SCAN": -22.4, "PBEsol": -24.6, "RPBE": -20.0, "spread": 4.6}}}}, "structures": {"of": "Al in place of Ru, with one Ru vacancy, at the interface, relaxed in r²SCAN", "cell_A": [[8.1126, 4.6838, 0.0], [-8.1126, 4.6838, 0.0], [0.0, 0.0, 25.0647]], "interface_at_z_A": 12.53, "symbols": "Si Si Si C C C Si Si Si C C C Si Si Si C C C Ru Ru Ru Ru Ru Ru Ru Ru Ru Ru Ru Ru Si Si Si C C C Si Si Si C C C Si Si Si C C C Si Si Si C C C Si Si Si C C C Si Si Si C C C Si Si Si C C C Si Si Si C C C Si Si Si C C C Ru Ru Ru Ru Ru Ru Ru Ru Ru Ru Ru Ru Ru Ru Ru Ru Ru Ru Ru Ru Ru Ru Ru Ru Ru Ru Ru Ru Ru Ru Ru Ru Ru Ru Ru Ru Ru Ru Ru Ru Ru Ru Ru Ru Ru Ru Ru Ru Ru Ru Ru Ru Ru Ru Ru Ru Ru Ru Ru Ru Ru Ru Ru Ru Ru Ru Ru Ru Ru Ru Al", "lowest_form_A": [[2.74, 1.61, 21.24], [0.05, 0.05, 21.24], [0.04, 3.16, 21.24], [-1.76, 3.17, 21.89], [0.94, 1.61, 21.71], [3.65, 0.05, 21.92], [0.03, 6.3, 21.24], [-2.66, 4.74, 21.24], [-2.66, 7.84, 21.24], [-4.46, 7.85, 21.89], [-1.76, 6.29, 21.71], [0.94, 4.73, 21.92], [5.44, 6.3, 21.24], [2.75, 4.74, 21.24], [2.75, 7.84, 21.24], [0.94, 7.85, 21.89], [3.65, 6.29, 21.71], [6.35, 4.73, 21.92], [-0.41, 3.94, 23.75], [0.94, 1.61, 23.8], [3.64, 1.61, 23.75], [2.3, 3.95, 23.75], [-3.11, 8.63, 23.75], [-1.76, 6.29, 23.8], [0.94, 6.29, 23.75], [-0.4, 8.64, 23.75], [2.3, 8.63, 23.75], [3.65, 6.29, 23.8], [6.34, 6.29, 23.75], [5.0, 8.64, 23.75], [2.8, 1.57, 13.69], [-2.69, 4.64, 13.68], [0.02, 3.2, 13.69], [-1.76, 3.14, 14.38], [0.95, 1.59, 14.26], [3.65, 0.02, 14.39], [3.65, 0.03, 16.24], [-1.76, 3.15, 16.24], [0.95, 1.59, 16.18], [-0.85, 1.58, 16.82], [1.84, 0.04, 16.84], [1.86, 3.14, 16.82], [1.85, 3.15, 18.71], [-0.85, 1.59, 18.72], [1.84, 0.04, 18.72], [0.03, 0.02, 19.34], [0.04, 3.17, 19.33], [2.77, 1.6, 19.34], [0.13, 6.26, 13.67], [-5.39, 9.36, 13.64], [-2.64, 7.8, 13.62], [-4.42, 7.83, 14.3], [-1.73, 6.23, 14.22], [0.97, 4.7, 14.38], [0.96, 4.71, 16.24], [-4.44, 7.84, 16.2], [-1.75, 6.26, 16.18], [-3.54, 6.28, 16.82], [-0.86, 4.72, 16.83], [-0.86, 7.82, 16.82], [-0.86, 7.83, 18.72], [-3.55, 6.28, 18.72], [-0.86, 4.73, 18.72], [-2.67, 4.71, 19.33], [-2.67, 7.86, 19.33], [0.06, 6.28, 19.33], [5.51, 6.27, 13.65], [0.03, 9.35, 13.68], [2.73, 7.89, 13.66], [0.95, 7.83, 14.37], [3.65, 6.28, 14.2], [6.34, 4.68, 14.32], [6.35, 4.7, 16.2], [0.95, 7.84, 16.23], [3.65, 6.28, 16.16], [1.87, 6.28, 16.83], [4.55, 4.73, 16.81], [4.55, 7.82, 16.83], [4.55, 7.83, 18.72], [1.86, 6.28, 18.72], [4.55, 4.73, 18.71], [2.74, 4.71, 19.33], [2.74, 7.86, 19.34], [5.47, 6.28, 19.34], [0.94, 0.04, 0.77], [-0.42, 2.4, 0.77], [2.3, 2.4, 0.77], [3.64, 0.05, 0.77], [-0.41, 3.96, 2.9], [0.94, 1.62, 2.93], [3.64, 1.62, 2.89], [2.29, 3.96, 2.89], [-0.42, 2.42, 5.03], [0.94, 0.06, 5.04], [3.64, 0.07, 5.06], [2.29, 2.41, 5.05], [0.93, 1.63, 7.17], [-0.43, 3.99, 7.18], [2.29, 3.99, 7.17], [3.66, 1.64, 7.17], [-0.41, 2.42, 9.22], [0.92, 0.08, 9.23], [3.62, 0.11, 9.31], [2.29, 2.42, 9.22], [-0.38, 3.87, 11.38], [2.33, 4.01, 11.33], [3.54, 1.67, 11.4], [-1.76, 4.72, 0.77], [-3.13, 7.08, 0.76], [-0.4, 7.09, 0.77], [0.94, 4.74, 0.77], [-3.12, 8.64, 2.91], [-1.77, 6.31, 2.91], [0.94, 6.3, 2.9], [-0.42, 8.65, 2.89], [-3.12, 7.09, 5.03], [-1.77, 4.75, 5.04], [0.93, 4.75, 5.06], [-0.42, 7.09, 5.05], [-1.78, 6.32, 7.21], [-3.13, 8.66, 7.2], [-0.43, 8.65, 7.17], [0.93, 6.32, 7.21], [-3.11, 7.14, 9.32], [-1.79, 4.78, 9.32], [0.91, 4.75, 9.3], [-0.46, 7.11, 9.34], [-1.8, 6.38, 11.66], [-0.41, 8.77, 11.39], [0.88, 6.32, 11.36], [3.65, 4.72, 0.76], [2.28, 7.08, 0.77], [5.0, 7.08, 0.77], [6.35, 4.74, 0.77], [2.29, 8.65, 2.89], [3.64, 6.3, 2.91], [6.35, 6.3, 2.89], [4.99, 8.65, 2.9], [2.28, 7.09, 5.04], [3.64, 4.75, 5.04], [6.34, 4.75, 5.06], [4.99, 7.1, 5.05], [3.63, 6.31, 7.19], [2.29, 8.66, 7.17], [4.98, 8.66, 7.21], [6.33, 6.31, 7.16], [2.29, 7.1, 9.3], [3.67, 4.76, 9.32], [6.32, 4.76, 9.29], [4.97, 7.09, 9.32], [3.62, 6.33, 11.47], [2.29, 8.61, 11.35], [4.99, 8.72, 11.37], [6.3, 6.32, 11.35], [0.94, 1.63, 11.46]], "top_of_the_easiest_route_A": [[2.74, 1.61, 21.24], [0.05, 0.05, 21.24], [0.04, 3.16, 21.24], [-1.76, 3.17, 21.89], [0.94, 1.61, 21.71], [3.65, 0.05, 21.92], [0.03, 6.3, 21.24], [-2.66, 4.74, 21.24], [-2.66, 7.84, 21.24], [-4.46, 7.85, 21.89], [-1.76, 6.29, 21.71], [0.94, 4.73, 21.92], [5.44, 6.3, 21.24], [2.75, 4.74, 21.24], [2.75, 7.84, 21.24], [0.94, 7.85, 21.89], [3.65, 6.29, 21.71], [6.35, 4.73, 21.92], [-0.41, 3.94, 23.75], [0.94, 1.61, 23.8], [3.64, 1.61, 23.75], [2.3, 3.95, 23.75], [-3.11, 8.63, 23.75], [-1.76, 6.29, 23.8], [0.94, 6.29, 23.75], [-0.4, 8.64, 23.75], [2.3, 8.63, 23.75], [3.65, 6.29, 23.8], [6.34, 6.29, 23.75], [5.0, 8.64, 23.75], [2.8, 1.62, 13.65], [-2.69, 4.71, 13.66], [0.1, 3.18, 13.72], [-1.71, 3.2, 14.32], [0.97, 1.59, 14.27], [3.66, 0.08, 14.37], [3.66, 0.07, 16.23], [-1.73, 3.19, 16.21], [0.96, 1.61, 16.19], [-0.83, 1.63, 16.83], [1.86, 0.06, 16.84], [1.86, 3.18, 16.82], [1.85, 3.17, 18.72], [-0.84, 1.62, 18.72], [1.85, 0.06, 18.72], [0.04, 0.04, 19.33], [0.04, 3.2, 19.33], [2.77, 1.61, 19.33], [0.11, 6.32, 13.67], [-5.38, 9.42, 13.58], [-2.66, 7.94, 13.67], [-4.46, 7.89, 14.31], [-1.75, 6.32, 14.21], [0.98, 4.75, 14.34], [0.97, 4.75, 16.22], [-4.46, 7.88, 16.2], [-1.75, 6.31, 16.16], [-3.54, 6.32, 16.81], [-0.85, 4.76, 16.81], [-0.85, 7.86, 16.82], [-0.86, 7.85, 18.72], [-3.55, 6.31, 18.71], [-0.85, 4.75, 18.71], [-2.66, 4.73, 19.32], [-2.66, 7.88, 19.33], [0.07, 6.3, 19.33], [5.54, 6.31, 13.64], [0.04, 9.38, 13.64], [2.74, 7.94, 13.66], [0.96, 7.86, 14.37], [3.68, 6.33, 14.19], [6.37, 4.75, 14.37], [6.37, 4.75, 16.23], [0.96, 7.87, 16.23], [3.67, 6.31, 16.16], [1.88, 6.31, 16.82], [4.55, 4.76, 16.82], [4.57, 7.86, 16.81], [4.56, 7.85, 18.71], [1.87, 6.3, 18.72], [4.55, 4.75, 18.71], [2.74, 4.72, 19.33], [2.75, 7.88, 19.33], [5.48, 6.3, 19.33], [0.94, 0.03, 0.77], [-0.42, 2.39, 0.77], [2.3, 2.39, 0.77], [3.64, 0.04, 0.78], [-0.42, 3.94, 2.91], [0.93, 1.6, 2.92], [3.64, 1.6, 2.9], [2.28, 3.94, 2.9], [-0.43, 2.38, 5.06], [0.92, 0.02, 5.04], [3.63, 0.02, 5.06], [2.29, 2.37, 5.05], [0.92, 1.58, 7.16], [-0.44, 3.94, 7.2], [2.28, 3.93, 7.17], [3.65, 1.58, 7.16], [-0.36, 2.38, 9.29], [0.89, 0.06, 9.28], [3.59, 0.0, 9.29], [2.26, 2.37, 9.21], [1.31, 2.88, 11.55], [3.53, 1.58, 11.31], [-1.76, 4.71, 0.77], [-3.13, 7.07, 0.77], [-0.4, 7.07, 0.77], [0.94, 4.72, 0.77], [-3.12, 8.62, 2.9], [-1.77, 6.28, 2.91], [0.93, 6.28, 2.89], [-0.42, 8.62, 2.9], [-3.12, 7.06, 5.05], [-1.78, 4.71, 5.04], [0.92, 4.71, 5.07], [-0.42, 7.05, 5.05], [-1.78, 6.29, 7.18], [-3.14, 8.62, 7.21], [-0.43, 8.59, 7.21], [0.93, 6.27, 7.19], [-3.11, 7.07, 9.32], [-1.86, 4.73, 9.25], [0.94, 4.6, 9.33], [-0.44, 6.99, 9.32], [-1.87, 6.39, 11.59], [-3.11, 8.66, 11.36], [-0.43, 8.6, 11.37], [0.9, 6.17, 11.38], [3.64, 4.72, 0.77], [2.28, 7.07, 0.77], [5.0, 7.07, 0.77], [6.35, 4.72, 0.78], [2.29, 8.62, 2.9], [3.64, 6.28, 2.92], [6.34, 6.28, 2.9], [4.99, 8.62, 2.9], [2.28, 7.05, 5.05], [3.64, 4.71, 5.04], [6.34, 4.71, 5.07], [4.98, 7.05, 5.05], [3.63, 6.26, 7.22], [2.26, 8.6, 7.2], [4.96, 8.59, 7.18], [6.34, 6.27, 7.19], [2.29, 7.0, 9.34], [3.58, 4.71, 9.33], [6.36, 4.7, 9.31], [4.98, 7.05, 9.34], [3.64, 6.29, 11.63], [2.22, 8.56, 11.35], [4.84, 8.64, 11.4], [6.37, 6.27, 11.37], [-0.75, 4.09, 11.36]]}, "notes_on_the_results": {"doubts": ["For Al as an interstitial, or on a site beside an interstitial Ru atom, at the interface: the host can rebuild around it into a structure that is 0.36 eV lower in r²SCAN, at the relaxations' settings. That was set aside, so its forms here are only metastable, and a route through rebuilt ones might have a lower top."]}, "run_times": ["search for forms and paths on the learned potential PET-OMAD, 15 runs (155 to 157 atoms): 2 to 561 s each on 8 vCPUs (AMD EPYC, Intel Xeon).", "search for forms and paths on the learned potential PET-OMAD, 2 runs (155 to 157 atoms): 994 to 4,172 s each on 16 vCPUs (AMD EPYC).", "force constants on the learned potential PET-OMAD, from which DFT's optimiser starts, 12 runs (155 to 157 atoms): 24 to 120 s each on 8 vCPUs (AMD EPYC, Intel Xeon).", "r²SCAN relaxations of forms, paths and saddles in the DFT code, 17 runs (155 to 157 atoms): 9 to 114 s each on one H100.", "r²SCAN single point, with a search for lower electronic states, in the DFT code, 12 runs (155 to 157 atoms): 43 to 59 s each on one H100.", "PBEsol stresses of the perfect crystal, for its lattice, in the DFT code (2 atoms): 13 s on 16 vCPUs (AMD EPYC).", "PBEsol single point, with a search for lower electronic states, in the DFT code, 6 runs (155 to 157 atoms): 22 to 27 s each on one H100.", "RPBE stresses of the perfect crystal, for its lattice, in the DFT code (2 atoms): 13 s on 16 vCPUs (AMD EPYC).", "RPBE single point, with a search for lower electronic states, in the DFT code, 6 runs (155 to 157 atoms): 24 to 29 s each on one H100.", "r²SCAN single point, with a search for lower electronic states, in the DFT code (156 atoms): 41 s on one H200.", "PBEsol single point, with a search for lower electronic states, in the DFT code (156 atoms): 254 s on 16 vCPUs (AMD EPYC).", "RPBE single point, with a search for lower electronic states, in the DFT code (156 atoms): 266 s on 16 vCPUs (AMD EPYC).", "search for forms and paths on the learned potential PET-MAD, 8 runs (95 to 97 atoms): 2 to 2,809 s each on 8 vCPUs (AMD EPYC, Intel Xeon).", "r²SCAN relaxations of forms, paths and saddles in the DFT code, 12 runs (95 to 96 atoms): 205 to 770 s each on 8 vCPUs (AMD EPYC 9755, Intel Xeon Platinum 8488C).", "r²SCAN single point, with a search for lower electronic states, in the DFT code, 7 runs (95 to 96 atoms): 676 to 1,257 s each on 8 vCPUs (AMD EPYC, AMD EPYC 9755).", "PBEsol single point, with a search for lower electronic states, in the DFT code, 5 runs (95 to 96 atoms): 264 to 512 s each on 8 vCPUs (AMD EPYC, AMD EPYC 9755).", "RPBE single point, with a search for lower electronic states, in the DFT code, 5 runs (95 to 96 atoms): 291 to 573 s each on 8 vCPUs (AMD EPYC, AMD EPYC 9755)."]}